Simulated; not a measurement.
{"film": "amorphous In–Ga–Zn oxide (In:Ga:Zn = 2:1:2)", "defect": "two H in an oxygen vacancy", "series": "Pairs of H in oxygen vacancies in amorphous In–Ga–Zn oxide (In:Ga:Zn = 2:1:2), from site to site", "method": "Plane-wave PAW DFT in our DFT code, at the one k-point (¼, ¼, ¼) and at the film's own fixed lattice. r²SCAN found the structures, with the middle of a smooth cutoff at 330 eV in the searches and then at 540 eV. HSE06, DD-PBE0 and HISS are single points at those structures, at 510 eV. DD-PBE0 has 1/ε∞ = 0.265 of exact exchange, by the film's calculated ε∞, and HISS is a double range-separated hybrid. An even number of electrons was relaxed without spin, and then tested for a lower magnetic state in r²SCAN, but in the hybrids only at saddles with a narrow gap. \"HSE06, relaxed\" is no single point, but has each structure converged again in HSE06. At each charge DFT relaxed starting structures about the site, and for a full shell that stayed there a learned potential proposed more. The lowest form at the site was taken, which needn't be the lowest in the cell. Where hops were searched, it then settled, step by step, into any lower minimum that it reaches with its electrons kept, either over less than 0.2 eV or, if that minimum is no hop away, by a way no higher than its lowest hop. Values are for the settled form unless they say otherwise. At charge 0 only forms with both H on metals were searched, and others may lie lower. At +2, which was searched less widely, the pair is H₂, or one H on metal with a hydroxyl near it. A hop moves an O or H by over 1.5 Å to another site, or changes what an H is bonded to. It keeps any trapped electrons at every minimum and saddle on its way, and in r²SCAN has a barrier back of at least 0.15 eV. Its barrier is r²SCAN's highest saddle over the start, with no zero-point energy or correction for images. Where it has several, those within 0.1 eV of that one were tested too, and some lower ones, as where its prefactor is large. Its rate adds the waiting time over any of them that lengthens the wait by a quarter or more in some method. An untested one may still be the slowest. A rate is along that one way, and counts no time in any minimum but the start. A hop's end may fall further. A single hop may be undone, so these aren't the activation energies of diffusion. Climbing-image nudged elastic bands (NEBs) ran towards the likeliest neighbouring minima. A saddle was sought at each hump, and any that converged was relaxed down both sides, until saddles, or NEBs with no hump, joined the two ends, or a few rounds had run. The lowest hops found are given, with each sort of end in turn. Rates are from harmonic transition-state theory with quantum modes and no thermal expansion, times Skodje and Truhlar's tunnelling factor for a parabolic barrier. A prefactor is one saddle's rate divided by exp(−barrier/kT), so it includes the zero-point energy, which the barrier leaves out. Every method's rate has r²SCAN's prefactor, in which any other mode within 15 cm⁻¹ of zero counts as 15. The modes are the whole cell's, at the lower cutoff. Structures and charges are r²SCAN's. In, Ga and Zn count as bonded to O within 2.65, 2.35 and 2.5 Å, and to H within 2.45, 2.2 and 2.25. A bond to O is broken or made if it passes that by 0.15 Å on both sides. Coordinates are in Å from the O, the vacant site, the H or the middle of two H.", "film's_making": "The film is modelled by 7 cubic, periodic and stoichiometric cells of 161 atoms, with no surface and no hydrogen of their own. A learned potential cooled each from a melt, at 10 K/ps from 1,900 to 700 K, at no pressure. 1 more of this film's cells was dropped for beginning to crystallise. r²SCAN relaxed the cells to zero pressure, though a cube keeps a shear stress of about 1 GPa, and aged them: it put a vacancy (neutral, and +2) or a proton at each O, or a hydride beside each metal atom, relaxed, undid that and relaxed again, and kept any form that was over 0.04 eV lower with no O–O or metal–metal bond. A wider search can still find lower ones. A sputtered or ALD film isn't made so, and its structure may differ.", "known_errors": "At 34 sites r²SCAN's search was repeated with twice the effort and another seed. Of their 50 lowest barriers, 37 stayed within 0.05 eV. The rest moved by a median of 24%, and three several-fold, mostly as the defect began in another form. At the full cutoff and with opposite finite differences, 12 hops' r²SCAN prefactors moved by 0.08 of a decade (root mean square; 20%), but the harmonic approximation itself wasn't tested. Converged again in cells eight times as large, in r²SCAN at the lower cutoff, 61 barriers moved by 0.10 eV (root mean square; 12% of their mean), and most where the defect rearranges the film widely. Nine more had saddles whose filled level lay over r²SCAN's conduction edge or within 0.3 eV of it, and at least four of those ionised. Even with their electrons kept at the defect, the nine fell by 25% on average (17% in HSE06 at those structures), and two by over 75%. At the same structures, 31 r²SCAN barriers differed in VASP by 0.05 eV (root mean square; 6%). Against the RPA at the same structures, 36 barriers of defects with H were on average 12% lower in r²SCAN, and 7 to 8% in HSE06 and DD-PBE0, while HISS's scattered by 12%. For 24 of bare vacancies, the root mean square difference was 5% in HSE06 and DD-PBE0, 10% in r²SCAN and 14% in HISS.", "lab_check": "We found no measured barrier or rate that is known to be this defect's, so these values are unchecked. Models of films' anneals and transistors' drift that were built on like calculations have missed their tests against measurements.", "cell": {"atoms": "In28 Ga14 Zn28 O91", "side_Å": 12.74, "film's_density_g/cm³": 6.03}, "site": "cell 1, site 81 (InGaZn2), an O that was chosen at random, apart from its cell's others", "charges": [{"charge": "0", "start": {"vacant_O_site_in_the_perfect_film": {"its_metals_(and_how_many_O_each_has)": "Ga at 1.94 Å (5 O), Zn at 1.98 Å (4 O), Zn at 1.99 Å (4 O), In at 2.22 Å (5 O)", "Bader_charge_e": -1.32, "electron's_potential_energy_over_the_mean_at_O_eV": -0.21}, "hydrogen_is": "two H on metals", "hydrogen": [{"nearest_O_Å": 2.854, "its_metals": "Zn at 1.63 Å (3 O), Zn at 1.72 Å (3 O)", "other_H_Å": 2.665, "Bader_charge_e": -0.44}, {"nearest_O_Å": 2.368, "its_metals": "In at 1.73 Å (4 O)", "other_H_Å": 2.665, "Bader_charge_e": -0.34}]}, "search": "61 relaxations at neighbouring places, 34 NEBs and 30 saddles", "ionising": "It can give electrons to the conduction band, as it becomes one H on metal and a hydroxyl. In r²SCAN the lowest such way found has its top 0.72 eV over the start. That is only an upper bound, and has no rate, since the band lies well over its true edge at this k-point.", "hops": [{"hop": "H moves among the metals", "saddles_on_the_way": 1, "at_the_highest": "a rearrangement on the way", "H_moves_Å": [0.08, 2.04], "film's_change": {"furthest_move": "O by 1.09 Å", "move_over_0.5_Å": "1 O", "bonds_made": "2 Ga–O"}, "saddle": {"its_unstable_mode_moves_most": "O", "hydrogen": [{"nearest_O_Å": 2.863, "its_metals": "Zn at 1.64 Å (3 O), Zn at 1.73 Å (3 O)", "other_H_Å": 2.586, "Bader_charge_e": -0.45}, {"nearest_O_Å": 2.486, "its_metals": "In at 1.76 Å (4 O), Zn at 1.96 Å (3 O)", "other_H_Å": 2.586, "Bader_charge_e": -0.38}], "moving_O's_metals": "Zn at 1.98 Å (4 O), In at 2.15 Å (5 O), In at 2.19 Å (5 O)", "atoms_within_3.5_Å_of_the_moving_O_xyz": "O 0.00 0.00 0.00; Zn -1.87 0.62 0.23; In 0.71 2.01 -0.33; In 0.80 -1.95 0.61; O 1.56 -0.69 2.18; O -1.42 2.33 -0.64; In 0.15 0.86 2.80; O -1.84 1.17 2.15; O -0.94 -3.04 0.05; O 0.89 2.60 1.76; Zn -2.43 -2.18 0.89; O 1.07 -0.15 -3.21; O 2.37 1.93 -1.57; O -3.40 -0.53 0.55"}, "end": {"hydrogen_is": "two H on metals", "hydrogen": [{"nearest_O_Å": 2.804, "its_metals": "Zn at 1.67 Å (3 O), Zn at 1.72 Å (3 O)", "other_H_Å": 3.431, "Bader_charge_e": -0.45}, {"nearest_O_Å": 2.49, "its_metals": "In at 1.84 Å (4 O), In at 2.19 Å (4 O)", "other_H_Å": 3.431, "Bader_charge_e": -0.43}]}, "end_over_the_start_eV": {"r²SCAN": 0.08, "HSE06": 0.13, "DD-PBE0": 0.14, "HISS": 0.2, "HSE06, relaxed": 0.13}, "barrier_eV": {"r²SCAN": 0.33, "HSE06": 0.38, "DD-PBE0": 0.39, "HISS": 0.44, "HSE06, relaxed": 0.38}, "barrier's_range_across_methods": {"eV": 0.11, "percent_of_their_mean": 30}, "notes": ["It has no rates, as the start or the saddle has another imaginary mode, or the saddle none."]}, {"hop": "from two H on metals to one H on metal and a hydroxyl", "saddles_on_the_way": 1, "H_moves_Å": [2.15, 0.11], "film's_change": {"furthest_move": "Zn by 0.90 Å", "move_over_0.5_Å": "1 Zn and 1 Ga", "bonds_broken": "2 In–O, 1 Ga–O and 1 Zn–O", "bonds_made": "1 Ga–O and 1 Zn–O"}, "saddle": {"its_unstable_mode_moves_most": "H", "hydrogen": [{"nearest_O_Å": 1.389, "next_O_Å": 2.56, "between_those_O_Å": 2.81, "nearest_O's_metals": "Ga at 1.83 Å (4 O), Zn at 2.03 Å (4 O), Zn at 2.40 Å (5 O)", "its_metals": "Zn at 1.78 Å (3 O), Zn at 2.01 Å (3 O), Zn at 2.18 Å (4 O)", "other_H_Å": 2.924, "Bader_charge_e": 0.01}, {"nearest_O_Å": 2.412, "its_metals": "In at 1.72 Å (4 O)", "other_H_Å": 2.924, "Bader_charge_e": -0.33}], "atoms_within_3.5_Å_of_the_moving_H_xyz": "H 0.00 0.00 0.00; O -1.38 0.16 -0.10; Zn 1.43 1.05 -0.24; Zn 1.25 -1.46 -0.59; Zn -0.79 0.00 -2.04; Ga -1.60 -0.23 1.67; O -0.30 -1.86 -1.73; O 0.19 1.69 -1.96; H -0.24 -2.64 1.24; O 0.76 2.89 0.30; O -1.52 1.59 2.20; O -0.46 -0.59 3.12; Zn -0.77 3.15 -0.95", "imaginary_wavenumber_cm⁻¹": 1232}, "end": {"hydrogen_is": "one H on metal and a hydroxyl", "hydrogen": [{"nearest_O_Å": 0.975, "next_O_Å": 2.59, "between_those_O_Å": 3.17, "nearest_O's_metals": "Ga at 1.93 Å (5 O), Zn at 2.09 Å (5 O)", "other_H_Å": 2.971, "Bader_charge_e": 0.54}, {"nearest_O_Å": 2.378, "its_metals": "In at 1.72 Å (4 O)", "other_H_Å": 2.971, "Bader_charge_e": -0.34}], "trapped_electrons": {"of_the_highest_filled_level": "Zn with 3 O has 25% (and gains 0.62 e), Zn with 3 O has 19% (and gains 0.40 e)", "closest_of_those_metals": "Zn–Zn at 2.44 Å, against 2.94 in the perfect film"}}, "end_over_the_start_eV": {"r²SCAN": 0.42, "HSE06": 0.35, "DD-PBE0": 0.38, "HISS": 0.58, "HSE06, relaxed": 0.34}, "barrier_eV": {"r²SCAN": 1.29, "HSE06": 1.36, "DD-PBE0": 1.39, "HISS": 1.61, "HSE06, relaxed": 1.36}, "barrier's_range_across_methods": {"eV": 0.32, "percent_of_their_mean": 23}, "zero-point_change_eV": -0.09, "rates": {"100 °C": {"prefactor_THz": 410.0, "log10_of_the_rate_per_second": {"r²SCAN": -2.8, "HSE06": -3.8, "DD-PBE0": -4.2, "HISS": -7.1, "HSE06, relaxed": -3.8}, "range_in_decades": 4.3, "H's_rate_over_D's": 3.8}, "250 °C": {"prefactor_THz": 130.0, "log10_of_the_rate_per_second": {"r²SCAN": 1.7, "HSE06": 1.0, "DD-PBE0": 0.7, "HISS": -1.4, "HSE06, relaxed": 1.0}, "range_in_decades": 3.0, "H's_rate_over_D's": 2.2}, "400 °C": {"prefactor_THz": 85.0, "log10_of_the_rate_per_second": {"r²SCAN": 4.3, "HSE06": 3.7, "DD-PBE0": 3.5, "HISS": 1.9, "HSE06, relaxed": 3.7}, "range_in_decades": 2.4, "H's_rate_over_D's": 1.8}}, "notes": ["At the end, in r²SCAN, the highest filled level lies over the conduction edge or within 0.3 eV of it, so in a larger cell the band may take its electrons."]}, {"hop": "from two H on metals to H₂", "saddles_on_the_way": 5, "H_moves_Å": [3.45, 1.74], "film's_change": {"furthest_move": "O by 1.22 Å", "move_over_0.5_Å": "8 O, 3 Ga, 2 Zn and 1 In", "bonds_broken": "5 In–O, 2 Ga–O and 4 Zn–O", "bonds_made": "4 In–O, 3 Ga–O and 4 Zn–O"}, "saddle": {"its_unstable_mode_moves_most": "H", "hydrogen": [{"nearest_O_Å": 2.582, "its_metals": "Zn at 1.74 Å (3 O)", "other_H_Å": 1.07, "Bader_charge_e": -0.17}, {"nearest_O_Å": 2.511, "its_metals": "In at 2.03 Å (5 O)", "other_H_Å": 1.07, "Bader_charge_e": -0.26}], "atoms_within_3.5_Å_of_the_moving_H_xyz": "H 0.00 0.00 0.00; H -0.54 -0.87 0.32; Zn 0.86 -0.51 -1.42; Ga -1.95 1.04 0.63; Zn 1.07 1.96 -0.95; O 1.63 -1.98 -0.32; O -0.97 0.65 2.31; O -0.85 -1.11 -2.22; O -2.00 1.63 -1.15; In 1.18 0.38 2.62; In -1.96 -2.14 -0.37; O -3.00 -0.48 0.65; O 2.87 0.18 1.36; Zn -1.17 0.91 -2.90; Ga 3.18 -1.37 0.36", "imaginary_wavenumber_cm⁻¹": 1080}, "end": {"hydrogen_is": "H₂", "hydrogen": [{"nearest_O_Å": 2.416, "its_metals": "In at 2.40 Å (5 O)", "other_H_Å": 0.751, "Bader_charge_e": -0.03}, {"nearest_O_Å": 2.269, "its_metals": "In at 2.42 Å (5 O)", "other_H_Å": 0.751, "Bader_charge_e": 0.02}], "trapped_electrons": {"of_the_highest_filled_level": "Zn with 3 O has 16% (and gains 0.43 e), Zn with 3 O has 16% (and gains 0.41 e), Ga with 4 O has 10% (and gains 0.38 e)", "closest_of_those_metals": "Zn–Zn at 2.49 Å, against 2.94 in the perfect film"}}, "end_over_the_start_eV": {"r²SCAN": 0.71, "HSE06": 0.76, "DD-PBE0": 0.79, "HISS": 1.03, "HSE06, relaxed": 0.76}, "barrier_eV": {"r²SCAN": 2.14, "HSE06": 2.26, "DD-PBE0": 2.32, "HISS": 2.63, "HSE06, relaxed": 2.27}, "barrier's_range_across_methods": {"eV": 0.49, "percent_of_their_mean": 21}, "zero-point_change_eV": -0.11, "rates": {"100 °C": {"prefactor_THz": 310.0, "log10_of_the_rate_per_second": {"HSE06": -16.1, "DD-PBE0": -16.8, "HISS": -21.0, "HSE06, relaxed": -16.1}, "range_in_decades": 4.9, "H's_rate_over_D's": 3.7}, "250 °C": {"prefactor_THz": 100.0, "log10_of_the_rate_per_second": {"HSE06": -7.8, "DD-PBE0": -8.3, "HISS": -11.3, "HSE06, relaxed": -7.8}, "range_in_decades": 3.5, "H's_rate_over_D's": 2.3}, "400 °C": {"prefactor_THz": 62.0, "log10_of_the_rate_per_second": {"HSE06": -3.2, "DD-PBE0": -3.6, "HISS": -5.9, "HSE06, relaxed": -3.2}, "range_in_decades": 2.7, "H's_rate_over_D's": 1.9}}, "notes": ["At the saddle, in r²SCAN, the highest filled level lies over the conduction edge or within 0.3 eV of it, so in a larger cell the band may take its electrons."]}]}], "note_on_the_runs": "A run of rough relaxations has up to four, with the time of all and the steps of the longest.", "run_times": ["rough r²SCAN relaxations of a search, in our DFT code, 16 runs (162 atoms): 200 to 896 s each on 8 vCPUs (AMD EPYC).", "rough r²SCAN bands, with their saddles and descents, in our DFT code, 34 runs (162 atoms): 62 to 2,238 s each on 8 vCPUs (AMD EPYC, Intel Xeon).", "r²SCAN saddle search and single point, in our DFT code, 4 runs (162 atoms): 177 to 449 s each on 8 vCPUs (AMD EPYC).", "single points in HSE06, DD-PBE0, HISS, with the search for lower states, in our DFT code, 6 runs (162 atoms): 36 to 98 s each on one H200.", "HSE06 saddle search and single point, in our DFT code, 3 runs (162 atoms): 26 to 29 s each on one H200.", "r²SCAN relaxation and single point, in our DFT code, 3 runs (162 atoms): 140 to 163 s each on 8 vCPUs (AMD EPYC).", "HSE06 relaxation and single point, in our DFT code, 3 runs (162 atoms): 20 to 28 s each on one H200.", "the whole cell's rough r²SCAN force constants, by finite differences, in our DFT code, 4 runs (162 atoms): 151 to 187 s each on one H200."]}